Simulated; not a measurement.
{"material": "Fd-3m YRh₂(100) on P2₁ HfZrO₄(001) [ferroelectric hafnia (100)]", "family": "metals on semiconductors and insulators", "design": {"substrate": "HfZrO4 P2_1", "film": "YRh2", "fit": 1}, "method": "One abrupt interface between two stoichiometric slabs in vacuum, at 0 K, with the film strained to the substrate. Indices are on the axes of each space group's standard setting. Each crystal was relaxed beforehand in r²SCAN+rVV10 in VASP. The learned potential PET-MAD ranked its faces and endings, and with D3 chose the arrangement, and but for magnetic metals and some other magnets set the film's thinning and inner displacements and each slab's far face, which DFT holds as they are. r²SCAN+rVV10 in our DFT code (PAW, 480 eV, dipole correction) relaxed up to 6 Å on each side of the interface, and the same atoms of each slab alone, for up to three pairs of endings. The values are those of the pair with the highest work of separation less the cost of its two cuts, which is the potential's less what the bare slabs gain in DFT. Band edges are those of the unstrained bulk crystals in HSE06, plus any spin–orbit shift from r²SCAN in VASP, lined up by the atoms' potentials in each slab's middle, and followed to the interface along any field there.", "check_against_measurements": {"summary": "The barriers were compared with published measurements on 249 pairs, whatever face was measured and with a pair's two barriers related by its measured gap, and were 0.45 eV off for electrons and 0.53 for holes (root mean square), with the largest misses on wide gaps. Their differences between two substrates under one metal beat predicting none, though for electrons only narrowly without the gaps of over 5 eV, but those between two metals on one substrate didn't: they were 0.44 eV off against 0.38, though 70% of those measured at 0.2 eV or more had the right sign. The works were compared with those of 62 pairs, mostly from liquid drops on ceramics or glass and then raised by 28% (the median by which the solid metals' calculated surface energies exceed their liquids' measured surface tensions), and were 0.76 J/m² too high on average, most of all on nitrides, SiC and diamond, and their differences were worse than predicting none (1.04 against 0.54 J/m²). The dipole is unchecked. Where two metals' barriers were calculated to differ by 0.65 eV or more, the measured difference was typically a third of that, so a ranking of metals is the calculation's, and may not hold in real contacts. The 25 electron barriers that were calculated at 0.6 eV or less, with 1.5 eV or more for holes, were 0.5 eV too low on average. About a fifth of the library was added after this comparison: most of its magnets, ordered alloys and semimetals, every crystal of over 24 atoms, and those with Pr, Nd or a noble gas. Eleven electron barriers with those metals, seven of them Cr's, were then 0.77 eV off, or 0.43 without Cr on BN, which was 2.2 eV too low. Three more were stopped unfinished.", "properties": {"electron barrier": {"bar": "missed, with an error in a change of substrate of 0.63 eV, against a bar of 0.40 and 1.31 for predicting no change", "least_change_taken_as_resolved": "0.65 eV"}, "hole barrier": {"bar": "missed, with an error in a change of substrate of 0.80 eV, against a bar of 0.40 and 1.71 for predicting no change", "least_change_taken_as_resolved": "0.8 eV"}}, "failed": {"a barrier's change between two metals on one substrate": "an error of 0.44 eV, against a bar of 0.40 and 0.38 for predicting no change", "work of separation": "an error in a change of 1.04 J/m², against a bar of 0.45 and 0.54 for predicting no change"}}, "known_limit": "Against measurements of liquid metals on crystals with a gap, this method's works of separation did worse than predicting no change. They are those of ideal, clean faces, and can be many times the measured ones, above all on diamond, SiC and nitrides.", "warnings": ["Under this face, HfZrO₄'s ordered cell has planes with unlike shares of Hf and Zr, where a random alloy's are alike. So its bare levels and the values belong to this ordering and ending, and needn't be the alloy's.", "HfZrO₄ is a small ordered cell, which stands for a crystal whose mixed atoms are usually disordered. Its gap and band edges may differ from a random one's by a few tenths of an eV.", "Nothing tests how far the two crystals would react in time, or whether this interface could be grown. Other faces, endings or oxygen contents can give very different values."], "caution": "Some of these results are doubtful; see the notes after them.", "substrate": {"formula": "HfZrO4", "space_group": "P2_1", "lattice_lengths_A": [5.039, 5.06, 5.247], "face": "(001)", "cells_in_the_ending": 1, "outer_planes_before_relaxing": "O, O at 0.5 Å, Zr at 1.1 Å, Zr at 1.4 Å (the cut goes through a plane of O₂, and leaves it partly filled, with O)", "on_the_relaxed_bare_face": "each element's outermost atom lies at a depth of 0.0 Å for O, 1.0 Å for Zr and 3.5 Å for Hf", "hse06_gap_eV": 5.72, "r2scan_rvv10_gap_without_spin_orbit_coupling_eV": 4.6, "spin_orbit_coupling_included": true, "bare_ionisation_energy_eV": 8.57, "bare_electron_affinity_eV": 2.86}, "film": {"formula": "YRh2", "space_group": "Fd-3m", "lattice_lengths_A": [7.482, 7.482, 7.482], "face": "(100)", "cells_in_the_ending": 1, "outer_planes_before_relaxing": "Rh, Y at 0.9 Å, Rh₂ at 1.9 Å, Y at 2.8 Å (the cut goes through a plane of Rh₂, and leaves it partly filled, with Rh)", "on_the_relaxed_bare_face": "each element's outermost atom lies at a depth of 0.0 Å for Rh and 0.5 Å for Y", "note": "The lattice lengths are the unstrained crystal's, and the bare levels the strained film's.", "bare_work_function_eV": 3.62}, "fit": "1 cell of YRh₂(100) on 1 of HfZrO₄(001), with [01-1] along [100], in 25.5 Å² and 69 atoms; the film is strained by −4.3% and −4.8% in the plane and +5.6% along its normal", "values": {"electron_barrier_eV": 1.56, "hole_barrier_eV": 4.16, "work_of_separation_J_per_m2": 2.35, "shortest_distance_across_A": 2.19, "interface_dipole_eV": -0.79}, "standard_errors": {"electron_barrier_eV": 0.03, "hole_barrier_eV": 0.03, "interface_dipole_eV": 0.06, "shortest_distance_across_A": 0.01}, "definitions": {"electron_barrier_eV": "The substrate's conduction edge less the Fermi level.", "hole_barrier_eV": "The Fermi level less the substrate's valence edge.", "work_of_separation_J_per_m2": "The energy to part the interface into two relaxed slabs, with the film still strained.", "shortest_distance_across_A": "The shortest distance between an atom of the substrate and one of the film.", "interface_dipole_eV": "How far joining raises the film's levels against the substrate's, from where a common vacuum level puts them.", "standard_errors": "Rough allowances for tied endings, a field in a slab, charge in r²SCAN's bands or a semimetal's gap on the k-mesh. They aren't statistical, and leave out the method's own error."}, "search": ["the learned potential PET-MAD, with D3's dispersion, relaxed 64 placings of 6 pairs of endings, and has a work of separation of 2.44 J/m² for this one", "HfZrO₄ ends, before relaxing and in one cell of its face, in O, O at 0.5 Å, Zr at 1.1 Å, Zr at 1.4 Å (the cut goes through a plane of O₂, and leaves it partly filled, with O)", "YRh₂ ends, before relaxing and in one cell of its face, in Rh, Y at 0.9 Å, Rh₂ at 1.9 Å, Y at 2.8 Å (the cut goes through a plane of Rh₂, and leaves it partly filled, with Rh)", "HfZrO₄'s indices are on its ordered cell's axes, and its (001) is the (100) face of its parent ferroelectric hafnia"], "other_endings": ["in the same DFT with HfZrO₄ ending in O, O at 0.5 Å, Hf at 1.0 Å, Hf at 1.4 Å (the cut goes through a plane of O₂, and leaves it partly filled, with O), which ranks 0.00 J/m² behind: electron barrier 1.51 eV, hole barrier 4.21 eV, dipole −0.91 eV and work of separation 2.35 J/m², with a bare ionisation energy of 8.74 eV for HfZrO₄ and Rh–O nearest across (its joined cell's furthest atom, of O, moved 0.59 Å)", "in the same DFT with HfZrO₄ ending in O, O at 0.5 Å, Hf at 1.0 Å, Hf at 1.4 Å (the cut goes through a plane of O₂, and leaves it partly filled, with O) and YRh₂ ending in Y, Rh₂ at 0.9 Å, Y at 1.9 Å, Rh₂ at 2.8 Å, which ranks 0.24 J/m² behind: electron barrier 1.02 eV, hole barrier 4.70 eV, dipole −1.02 eV and work of separation 1.91 J/m², with a bare ionisation energy of 8.74 eV for HfZrO₄, a bare work function of 3.02 eV for YRh₂ and Y–O nearest across (its joined cell's furthest atom, of O, moved 0.56 Å)", "another pair of endings ties with the first, in this ranking or in the potential's alone, so its values could have come first"], "bonding": "shortest distance across 2.19 Å (Rh–O, the film's atom first); contacts within 1.17 times their covalent radii and 0.7 Å of both atoms' shortest: Rh–O 3.9 per nm² at 2.19 Å, Y–O 7.8 per nm² at 2.21–2.24 Å, Rh–Zr 3.9 per nm² at 2.82 Å", "structure": {"cell_A": [[5.039, 0.0, 0.0], [0.0, 5.06, 0.0], [0.0, 0.0, 48.0]], "symbols": "O O Hf Hf O O O O Zr Zr O O O O Hf Hf O O O O Zr Zr O O O O Hf Hf O O O O Zr Zr O O O O Hf Hf O O O O Zr Zr O O Rh Y Rh Rh Y Rh Rh Y Rh Rh Y Rh Rh Y Rh Rh Y Rh Rh Y Rh", "substrate_atoms": 48, "positions_from_the_learned_potential_A": [[0.01, 1.22, 6.54], [2.49, 3.9, 6.73], [1.21, 2.5, 7.47], [3.81, 0.03, 7.65], [2.71, 1.57, 8.33], [0.1, 3.77, 8.58], [0.1, 1.25, 9.12], [2.78, 4.21, 9.46], [3.83, 2.51, 10.08], [1.19, 0.0, 10.37], [2.17, 1.77, 10.96], [4.86, 3.79, 11.39], [4.84, 1.26, 11.7], [2.17, 4.34, 12.18], [1.16, 2.52, 12.7], [3.87, 5.05, 13.03], [2.86, 1.8, 13.55], [0.2, 3.78, 14.08], [0.19, 1.25, 14.25], [2.89, 4.36, 14.79], [3.86, 2.51, 15.32], [1.18, 5.04, 15.65], [2.14, 1.83, 16.18], [4.84, 3.78, 16.73], [4.83, 1.25, 16.9], [2.17, 4.34, 17.42], [1.16, 2.52, 17.94], [3.87, 5.05, 18.28], [2.86, 1.8, 18.8], [0.2, 3.78, 19.33], [0.19, 1.25, 19.5], [2.9, 4.36, 20.04], [3.86, 2.51, 20.57], [1.18, 5.04, 20.9], [2.14, 1.83, 21.43], [4.86, 3.79, 21.96], [4.84, 1.26, 22.19], [2.2, 4.3, 22.7], [1.18, 2.52, 23.19], [3.87, 0.0, 23.52], [2.8, 1.73, 24.15], [0.16, 3.81, 24.51], [0.18, 1.27, 24.83], [2.88, 4.26, 25.39], [3.91, 2.54, 25.88], [1.19, 5.06, 26.08], [2.29, 1.61, 26.86], [0.29, 3.58, 27.04], [4.61, 2.11, 41.46], [3.63, 4.64, 40.96], [1.19, 0.86, 39.83], [1.19, 3.37, 39.84], [3.68, 2.11, 38.87], [2.5, 4.64, 37.92], [5.0, 4.64, 37.93], [1.21, 2.11, 36.92], [3.76, 3.38, 35.93], [3.75, 0.85, 35.93], [1.24, 4.64, 34.95], [4.99, 2.1, 33.95], [2.48, 2.11, 33.98], [3.76, 4.65, 32.97], [1.24, 0.82, 32.01], [1.22, 3.34, 31.98], [3.75, 2.15, 30.95], [2.54, 4.62, 30.12], [0.03, 4.81, 30.02], [1.18, 2.36, 28.69], [3.78, 0.92, 28.23]], "relaxed_positions_A": [[0.01, 1.22, 6.54], [2.49, 3.9, 6.73], [1.21, 2.5, 7.47], [3.81, 0.03, 7.65], [2.71, 1.57, 8.33], [0.1, 3.77, 8.58], [0.1, 1.25, 9.12], [2.78, 4.21, 9.46], [3.83, 2.51, 10.08], [1.19, 0.0, 10.37], [2.17, 1.77, 10.96], [4.86, 3.79, 11.39], [4.84, 1.26, 11.7], [2.17, 4.34, 12.18], [1.16, 2.52, 12.7], [3.87, 5.05, 13.03], [2.86, 1.8, 13.55], [0.2, 3.78, 14.08], [0.19, 1.25, 14.25], [2.89, 4.36, 14.79], [3.86, 2.51, 15.32], [1.18, 5.04, 15.65], [2.14, 1.83, 16.18], [4.84, 3.78, 16.73], [4.83, 1.25, 16.9], [2.17, 4.34, 17.42], [1.16, 2.52, 17.94], [3.87, 5.05, 18.28], [2.86, 1.8, 18.8], [0.2, 3.78, 19.33], [0.19, 1.25, 19.5], [2.9, 4.36, 20.04], [3.86, 2.51, 20.57], [1.18, 5.04, 20.9], [2.14, 1.83, 21.43], [4.85, 3.79, 21.93], [4.83, 1.25, 22.18], [2.19, 4.32, 22.68], [1.17, 2.53, 23.2], [3.84, 0.01, 23.54], [2.81, 1.76, 24.12], [0.17, 3.83, 24.48], [0.17, 1.29, 24.81], [2.9, 4.31, 25.39], [3.92, 2.56, 25.9], [1.18, 5.09, 26.08], [2.3, 1.63, 26.84], [0.31, 3.58, 27.03], [4.69, 2.12, 41.44], [3.7, 4.65, 40.93], [1.27, 0.87, 39.8], [1.26, 3.38, 39.81], [3.76, 2.12, 38.85], [2.57, 4.65, 37.9], [5.08, 4.65, 37.91], [1.28, 2.12, 36.89], [3.83, 3.38, 35.91], [3.83, 0.85, 35.91], [1.31, 4.65, 34.92], [5.06, 2.11, 33.91], [2.56, 2.11, 33.94], [3.83, 4.66, 32.92], [1.32, 0.85, 31.98], [1.27, 3.37, 31.97], [3.8, 2.16, 30.89], [2.61, 4.62, 30.08], [0.09, 4.81, 30.02], [1.22, 2.4, 28.65], [3.87, 0.89, 28.17]], "largest_force_eV_per_A": 0.043}, "notes_on_the_results": {"warnings": ["HfZrO₄'s bare levels, and so the dipole, are those of its partly filled plane, and may be far from a real surface's. So may the line-up, where the crystals hardly bond."]}, "run_times": ["structure search with the learned potential PET-MAD and D3 (69 atoms): 196 s on 16 vCPUs (AMD EPYC).", "r²SCAN+rVV10 potentials and edges of a bulk crystal in our DFT code (12 atoms): 9 s on 16 vCPUs (AMD EPYC).", "HSE06 band edges of a bulk crystal in our DFT code (12 atoms): 15 s on 16 vCPUs (Intel Xeon).", "r²SCAN+rVV10 relaxation of a slab in our DFT code, 7 runs (21 to 69 atoms): 36 to 427 s each on 16 vCPUs (Intel Xeon).", "r²SCAN+rVV10 single point of a slab in our DFT code, 7 runs (21 to 69 atoms): 23 to 248 s each on 16 vCPUs (Intel Xeon)."]}